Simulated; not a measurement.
{"formula": "Sr2Cu3In", "space_group": "Fmmm", "property": "plasma frequency and Fermi velocity", "method": {"name": "r²SCAN", "program": "The DFT code and BoltzTraP2 26.3.1", "known_error": "In our tests on 28 metals, its plasma frequencies missed the measured ones by 13% in the median and were mostly too high, most of all in the magnets Fe and FeSn, at 1.7 and 2.6 times the measured."}, "notes": ["BoltzTraP2 interpolated the bands from 5792 irreducible k-points. The sums over the Fermi surface are at 300 K, without spin–orbit coupling. The plasma frequency is Drude's, unscreened. All electrons are taken to have one mean free path λ, which isn't calculated. Correlations that make electrons heavier are left out."], "values": {"plasma_frequency_eV": 4.05, "rms_fermi_velocity_1e5_m_per_s": 4.98, "resistivity_times_mean_free_path_1e-16_ohm_m2": 17.7, "lowest_plasma_frequency_eV": 2.3, "highest_plasma_frequency_eV": 4.71, "resistivity_times_mean_free_path_along_best_axis_1e-16_ohm_m2": 13.5, "resistivity_times_mean_free_path_along_worst_axis_1e-16_ohm_m2": 40.4}, "structure": {"cell": {"a": 9.031, "b": 8.728, "c": 15.195}, "sites": [["Sr", "8f", 0.25, 0.25, 0.25], ["Sr", "8g", 0.2392, 0, 0], ["Cu", "8i", 0, 0, 0.1609], ["Cu", "16m", 0, 0.2606, 0.4204], ["In", "8i", 0, 0, 0.3359]], "relaxed_in": "r²SCAN", "starting_structure": "a guess, made by putting other elements into a known structure and scaling its cell"}, "ground_state": {"method": "r²SCAN", "program": "dft", "energy_above_hull_meV_per_atom": 114, "magnetic_order": "none"}, "notes_on_the_results": {"notes": ["The plasma frequency is 4.71 eV along c, 4.65 along b and 2.30 along a, with a root mean square of 4.05. On their own k-mesh, these sums have 0.63 states per eV and atom at the Fermi level.", "The resistivity times λ is 13.5 × 10⁻¹⁶ Ω m² along c, 14.2 along b and 40.4 along a, with a harmonic mean of 17.7."]}, "run_times": {"this_property": ["r²SCAN single point with band energies, 18 runs (12 atoms, 147 k-points): from 16 s (bands at 50 k-points) to 69 s (bands at 966 k-points) on 16 vCPUs, summing to 12 min.", "BoltzTraP2, band interpolation and Boltzmann transport, 5 runs (12 atoms, 6 bands): from 4 s (50 irreducible k-points) to 27 s (2,116 irreducible k-points) on 4 vCPUs (AMD EPYC), summing to 51 s.", "BoltzTraP2, band interpolation and Boltzmann transport (12 atoms, 6 bands, 5,792 irreducible k-points): 1.8 min on 32 vCPUs (Intel Xeon).", "Together these used 4.2 vCPU-hours."]}}